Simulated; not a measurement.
{"formula": "La6ZnGe2S14", "space_group": "P3", "property": "surface energy and band edges", "of": {"face": "(0 1 -1 1)", "terminations": ["S, with La at 0.50 Å beneath it as cut", "S, with half a plane of S at 0.33 Å and LaS at 1.21 Å beneath it as cut"]}, "method": {"name": "r²SCAN on a slab", "program": "dft"}, "notes": ["The cut isn't flat, but goes round some atoms.", "The cut breaks 12.6 La–S (2.87 to 3.26 Å) and 0.9 Ge–S (2.18 Å) bonds per nm², for the two new faces together.", "The slab's two sides differ, so its energy and stress are their means, and any pair of numbers is in the order of the terminations.", "The slab is bare and stoichiometric. A learned potential (PET-OMat) chose its cut.", "The remaining notes are on the crystal's structure and ground state.", "The gap in r²SCAN is typically 20 to 30% too narrow, by our tests."], "caution": "Some of these results are doubtful; see the notes after them.", "values": {"mean_surface_energy_J_per_m2": null, "ionisation_energy_eV": null, "electron_affinity_eV": null}, "structure": {"cell": {"a": 10.365, "c": 5.853}, "sites": [["La", "3d", 0.125, 0.3547, 0], ["La", "3d", 0.357, 0.2301, 0.4952], ["Zn", "1a", 0, 0, 0.7433], ["Ge", "1b", "1/3", "2/3", 0.4188], ["Ge", "1c", "2/3", "1/3", 0.91], ["S", "1b", "1/3", "2/3", 0.7905], ["S", "1c", "2/3", "1/3", 0.2827], ["S", "3d", 0.0868, 0.2418, 0.5277], ["S", "3d", 0.1082, 0.5868, 0.2696], ["S", "3d", 0.2442, 0.159, 1.0015], ["S", "3d", 0.522, 0.1077, 0.7632]], "relaxed_in": "r²SCAN", "starting_structure": "a guess, made by putting other elements into another crystal's structure, and relaxing or resizing it with learned potentials", "slab": {"atoms": 115, "thickness_A": 24.5, "surface_cell": {"a": 10.36, "b": 11.9, "gamma": 64.2}}}, "ground_state": {"method": "r²SCAN", "program": "dft", "energy_above_hull_meV_per_atom": 0, "magnetic_order": "none"}, "notes_on_the_results": {"notes": ["As cut, the slab has an electric field inside, from a polar cut or from charge that passes between its sides, and it wasn't relaxed. Another termination of this face needn't have one. Such a field tilts a slab's levels, and makes its energy depend on its thickness. So its figures are unreliable, and none is given as a value."], "on_the_method": {"known_error": "None applies, since it gives no value."}}, "run_times": {"this_property": ["The learned potential PET-OMat, first guess at the structure, which DFT may not use (23 atoms): 17 s on 4 vCPUs (AMD EPYC).", "The learned potential PET-OMat, screening and relaxations of candidate slabs, 5 runs (at most 128 atoms): from 62 s (1 face) to 5.7 min (13 faces) on 16 vCPUs, summing to 14 min.", "r²SCAN single point, 28 runs: from 14 s (46 atoms, 8 k-points, cell with vacuum) to 10 min (115 atoms, 30 k-points, cell with vacuum) on 16 vCPUs, summing to 75 min.", "r²SCAN single point, 5 runs (23 atoms): from 20 s (20 k-points) to 53 s (40 k-points) on 4 vCPUs (AMD EPYC), summing to 2.9 min.", "r²SCAN single point (138 atoms, 30 k-points, cell with vacuum): 10 min on 32 vCPUs (AMD EPYC).", "r²SCAN relaxation in a fixed cell, 6 runs (cell with vacuum): from 29 s (46 atoms, 6 k-points, 5 steps) to 4.0 min (138 atoms, 4 k-points, 6 steps) on 16 vCPUs (AMD EPYC), summing to 8.5 min.", "r²SCAN single point with band energies, 3 runs (cell with vacuum): from 89 s (69 atoms, 8 k-points, bands at 22 k-points) to 10 min (138 atoms, 4 k-points, bands at 14 k-points) on 16 vCPUs, summing to 14 min.", "r²SCAN single point with band energies, 2 runs (23 atoms, bands at 1 k-point): 20 s (16 k-points) and 23 s (24 k-points) on 4 vCPUs (AMD EPYC).", "HSE06 single point with band energies (23 atoms, 24 k-points, bands at 3 k-points): 87 s on 16 vCPUs (AMD EPYC).", "HSE06 single point, 2 runs (cell with vacuum): 1.7 min (46 atoms, 3 k-points) and 7.6 min (92 atoms, 4 k-points) on 16 vCPUs (AMD EPYC).", "Together these used 39 vCPU-hours.", "These runs were for 8 cuts of its faces together."]}}